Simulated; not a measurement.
{"property": "nucleation of a metal on a surface: a small cluster, flat against heaped", "metal": "Mg", "atoms": 3, "substrate": "bare InP(110)", "series": ["Mg clusters on bare InP(110), by the number of atoms", "Clusters of 3 atoms on bare InP(110), by the metal", "Clusters of 3 Mg atoms, by the substrate"], "slab": "The slab was cut from the bulk crystal, with 5 atomic layers and a bare, relaxed back. The lowest 2 are held. Its cell has 60 atoms.", "method": "Plane-wave PAW DFT, with a dipole correction, a 2×2 k-mesh shifted off Γ and 0.03 eV of Gaussian smearing, from which the energies are extrapolated to none. r²SCAN+rVV10 (cutoff 450 eV) chose the structures. PBEsol (420 eV) and rev-vdW-DF2 (420 eV) relaxed those again wherever they give a value, with no wider search. All are on r²SCAN+rVV10's lattice. In the DFT code each final energy had a search for lower electronic states with collinear spins, which doesn't try every magnetic order. There is no spin–orbit, zero-point or thermal term, and no vibrations were calculated. The free atom is in each method's lowest state, which needn't be the real atom's.", "search": "The learned potentials PET-MAD-S v1.6.0 and PET-OMat-S v1.0.0 (with D3) and a third one relaxed 370 random, grown and altered starts, and any that split or came within 4.3 Å of its periodic image was dropped. r²SCAN+rVV10 at 450 eV on a 1×1 k-mesh shifted off Γ began to relax 18 of their low structures, and went on with 7, of which 2 had the full settings. A potential also chose some of the relaxations' steps, but every structure here ends on DFT's own forces (at most 0.06 eV/Å, or 0.08 in the other relaxed methods).", "definitions": "A cluster is heaped if an atom sits on top of others, or stands over 1.2 Å above one and clearly further from the slab, so an upright one counts. Any other is called flat, and can be tilted, puckered or even three-dimensional. Either may be a saddle. One under which a bond of the slab has parted counts apart, as reacted. Reactions, alloying and defects weren't searched for. But for their difference, the energies are of the lower of flat and heaped, and a positive binding is a gain.", "known_errors": "This method missed our own marks against measurements. In r²SCAN+rVV10, dimers' binding on metals had a median error of 47% (0.09 eV; always guessing the measured median gives 34%), too strong in 6 of 14, with the right sign in 10 of 11 changes over 0.1 eV. Lone atoms' binding, nearly all on metals, had a median error of 26% (0.53 eV; always guessing the measured median gives 15%), too strong in 21 of 26, with the right sign in 48 of 62 changes over 0.1 eV. Whether the flat cluster of six is the lower gave the observed wetting in 50 of 59 pairs, and wrongly said 'wets' in 9 and 'does not wet' in 0, while guessing that metals alone are wetted gets 50. No nitride, silica or passivated face was among these. A search of twice the effort from another seed, on 25 random pairs of this sort, ended over 0.1 eV lower for 8 of 129 structures and as much higher for 1 (by at most 1.2 eV, or 11% of that one's binding against free atoms). It found 6 forms that the first hadn't, and missed 3. With a denser mesh (and a metal one layer thicker) or a wider sheet, the binding per atom of 12 clusters of four against free atoms moved by at most 0.09 eV (2%). Heaped less flat moved by at most 0.11 eV (10% of its mean size), but for one case whose new search missed the lowest heap, by 2.0 eV.", "doubts": ["Some of these results are doubtful; see the notes after them."], "note": "Its flat form's atoms differ in height by 0.9 Å, so that form isn't a level layer.", "energies_eV": {"heaped less flat, for the whole cluster (positive if flat is lower)": {"r²SCAN+rVV10": 1.5, "PBEsol": 1.57}, "binding per atom, against lone adatoms": {"r²SCAN+rVV10": -0.01, "PBEsol": 0.01, "rev-vdW-DF2": -0.03}, "binding of the last atom, against a lone adatom": {"r²SCAN+rVV10": 0.45, "PBEsol": 0.47, "rev-vdW-DF2": 0.35}, "energy per atom over the bulk metal": {"r²SCAN+rVV10": 0.01, "PBEsol": 0.03, "rev-vdW-DF2": -0.09}, "binding per atom, against free atoms": {"r²SCAN+rVV10": 1.81, "PBEsol": 1.69, "rev-vdW-DF2": 1.46}}, "agreement_on_the_sign": {"heaped less flat, for the whole cluster (positive if flat is lower)": "all 2 methods agree", "binding per atom, against lone adatoms": "too close to tell, as a value is within 0.04 eV of zero"}, "changes_of_form": ["In rev-vdW-DF2 the heaped cluster fell apart."], "structures_in_r²SCAN+rVV10": {"surface_cell_ang": [[12.49, 0.0], [0.0, 11.77]], "flat": {"shape": "planar", "raised_atoms": 0, "distances_between_neighbours_ang": [3.09, 3.1], "each_atom's_nearest_in_the_slab_ang": ["P 2.53, P 2.72", "P 2.53, P 2.72", "P 2.61, In 2.86, In 2.86"], "heights_over_the_clean_slab's_highest_atom_but_H_ang": [0.46, 0.46, 1.41], "largest_move_of_a_slab_atom_but_H_ang": 1.36, "bader_charge_e": 4.07, "atoms'_Hirshfeld_moments_muB": [0.0, 0.0, 0.0], "moment_of_the_cell_muB": 0.0, "highest_filled_and_lowest_empty_level_on_the_mesh_from_the_vacuum_eV": [-4.56, -3.11], "binding_within_the_cluster_lifted_off_and_frozen_eV": 0.42, "binding_of_that_frozen_cluster_to_the_slab_eV": 5.0, "distance_to_its_periodic_image_ang": 8.4, "atoms_from_its_middle_ang": ["Mg -2.06 -0.71 -0.32", "Mg 2.05 -0.70 -0.32", "Mg 0.00 1.41 0.63"], "nearest_slab_atoms_ang": ["P 4.02 -2.24 -0.74", "P -4.02 -2.25 -0.75", "P 0.00 3.58 -0.81", "P 0.00 -2.38 -0.95", "In -2.16 2.16 -1.09", "In 2.15 2.16 -1.10", "P 2.12 0.47 -3.09", "P -2.11 0.47 -3.09", "In 2.17 -3.67 -1.51", "In -2.16 -3.68 -1.52"]}, "heaped": {"shape": "planar", "raised_atoms": 1, "distances_between_neighbours_ang": [3.1, 3.27], "each_atom's_nearest_in_the_slab_ang": ["P 2.57, P 2.60, P 2.77, In 2.79, In 2.84, In 2.88", "P 2.55, P 2.68, In 2.84", "P 2.50"], "heights_over_the_clean_slab's_highest_atom_but_H_ang": [-0.53, 0.62, 2.19], "largest_move_of_a_slab_atom_but_H_ang": 1.24, "bader_charge_e": 3.94, "atoms'_Hirshfeld_moments_muB": [0.0, 0.0, 0.6], "moment_of_the_cell_muB": 0.0, "highest_filled_and_lowest_empty_level_on_the_mesh_from_the_vacuum_eV": [-4.17, -3.48], "binding_within_the_cluster_lifted_off_and_frozen_eV": 0.37, "binding_of_that_frozen_cluster_to_the_slab_eV": 3.55, "distance_to_its_periodic_image_ang": 9.0, "atoms_from_its_middle_ang": ["Mg -0.74 -0.10 -1.29", "Mg 1.71 -1.61 -0.14", "Mg -0.97 1.70 1.43"], "nearest_slab_atoms_ang": ["P -0.57 2.45 -0.92", "P 3.53 -3.24 -0.87", "P -2.65 -0.40 -3.02", "P -0.47 -2.95 -0.91", "P 1.40 -0.36 -3.04", "In -3.20 0.88 -0.43", "In -0.62 -2.02 -3.37", "In 1.74 1.20 -0.60", "In 1.46 -4.47 -1.56"]}}, "lone_adatom": {"binding_against_the_free_atom_eV": {"r²SCAN+rVV10": 1.82, "PBEsol": 1.68, "rev-vdW-DF2": 1.49}, "in_r²SCAN+rVV10": {"each_atom's_nearest_in_the_slab_ang": ["P 2.67, P 2.67, In 2.77"], "heights_over_the_clean_slab's_highest_atom_but_H_ang": [0.7], "largest_move_of_a_slab_atom_but_H_ang": 0.79, "bader_charge_e": 1.41, "atoms'_Hirshfeld_moments_muB": [0.0], "moment_of_the_cell_muB": 0.0, "highest_filled_and_lowest_empty_level_on_the_mesh_from_the_vacuum_eV": [-4.8, -3.53]}}, "free_atom's_unpaired_electrons": {"r²SCAN+rVV10": 0.0, "PBEsol": 0.0, "rev-vdW-DF2": 0.0, "HSE06+D3(BJ)": 0.0}, "bulk_metal_cohesive_energy_eV": {"r²SCAN+rVV10": 1.82, "PBEsol": 1.72, "rev-vdW-DF2": 1.37}, "clean_slab_in_r²SCAN+rVV10": {"band_edges_from_the_vacuum_on_a_2x2_mesh_through_Gamma_eV": [-5.41, -4.07]}, "other_runs": "Those of the lone adatom, the clean slab and the other references are in this pair's record of two atoms, and each smaller cluster's in its own.", "notes_on_the_results": {"doubts": ["Under the flat cluster, a slab atom over 4.5 Å away moved by 1.4 Å, so its energy may include a change of the surface itself.", "Under the heaped cluster, a slab atom over 4.5 Å away moved by 0.7 Å, so its energy may include a change of the surface itself.", "The lone adatom is only metastable. A separate search found one that stretches or opens a bond of the surface, and is more strongly bound by 0.60 eV in r²SCAN+rVV10 (25% of its binding)."]}, "run_times": ["relaxations with a learned potential, and not DFT, 4 runs (63 atoms): 1 to 16 s each on one shared H100.", "search for a cluster's structures on the learned potential PET-MAD-S v1.6.0 (63 atoms): 445 s on 8 vCPUs (AMD EPYC).", "search for a cluster's structures on the learned potential PET-OMat-S v1.0.0 (63 atoms): 358 s on 8 vCPUs (AMD EPYC).", "r²SCAN+rVV10 points of a first look at a cluster, in the DFT code, 6 runs (63 atoms): 11 to 16 s each on one H100.", "r²SCAN+rVV10 points of a first look at a cluster (first steps chosen on PET-MAD-S v1.6.0, corrected to them), in the DFT code, 5 runs (63 atoms): 18 to 19 s each on one H100.", "r²SCAN+rVV10 points of a first look at a cluster (first steps chosen on PET-OMat-S v1.0.0, corrected to them), in the DFT code, 7 runs (63 atoms): 17 to 18 s each on one H100.", "r²SCAN+rVV10 points that relax a cluster (first steps chosen on PET-OMat-S v1.0.0, corrected to them), in the DFT code, 2 runs (63 atoms): 13 to 26 s each on one H100.", "r²SCAN+rVV10 points that relax a cluster, in the DFT code (63 atoms): 8 s on one H100.", "r²SCAN+rVV10 points that relax a cluster (first steps chosen on PET-MAD-S v1.6.0, corrected to them), in the DFT code, 4 runs (63 atoms): 20 to 80 s each on one H100.", "r²SCAN+rVV10 points that relax a cluster, with the search for lower states (first steps chosen on PET-OMat-S v1.0.0, corrected to them), in the DFT code, 2 runs (63 atoms): 22 to 34 s each on one H100.", "PBEsol points that relax a cluster, with the search for lower states (first steps chosen on PET-OMat-S v1.0.0, corrected to them), in the DFT code, 2 runs (63 atoms): 19 to 26 s each on one H100.", "rev-vdW-DF2 points that relax a cluster, with the search for lower states (first steps chosen on PET-OMat-S v1.0.0, corrected to them), in the DFT code, 2 runs (63 atoms): 19 to 65 s each on one H100.", "r²SCAN+rVV10 single points of a cluster lifted off its slab, with the search for lower states, in the DFT code, 2 runs (3 atoms): 9 to 10 s each on one H100."]}